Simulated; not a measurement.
{"reaction": "Ti(CH3)2Cp2 + SiH2Cl2 → Ti(CH3)Cp2Cl + SiH2ClCH3", "what": "Exchange of ligands in the gas: CH3 on Ti changes places with Cl on the Si of SiH2Cl2.", "abbreviations": {"Cp": "cyclopentadienyl, C5H5"}, "about": "One reaction of two uncharged molecules in the gas. The first is a precursor for atomic layer or chemical vapour deposition, a fragment of one or the product of its earlier exchanges, and the other a co-reactant, etchant, by-product or radical that it may meet. Such reactions run where doses overlap, and are only analogues of those on a surface. The reaction was listed by rule, so the same pair may react faster in another way, and its molecules may never have been made. Each is taken as a monomer, though some, such as BH3 and many of Al's, dimerise. Formulas show which atoms are joined, and no multiple bonds.", "method": {"program": "PySCF 2.15.1, in Gaussian basis sets with density fitting. Elements beyond Kr have scalar-relativistic core potentials, and lighter ones no relativity.", "search": "The learned potential OrbMol-v2 searched each molecule's shapes, conformers and spins. It sought the path from random guesses with the bonds half made, and by drawing the free molecules together, and followed each saddle down on both sides. Isomers of one complex are taken to interconvert freely.", "structures": "The lowest few forms of each molecule and the lowest path's saddles were relaxed in ωB97X-D3(BJ), in def2-TZVP with def2-SVP on C and H. So were that path's intermediates, and the reactants' complex and the deepest one where the potential binds them by over 34 kJ/mol, in one whole spin. That functional also gave the harmonic vibrations (by finite differences), the dipoles, the Mayer bond orders and the Hirshfeld charges, whose free atoms are spherical, spin-restricted Hartree–Fock ones.", "energies": "Single points on those structures in def2-TZVPD, with no counterpoise correction. ωB97M-V is the main method, and each molecule has the spin that is lowest in it. Open shells are unrestricted, and so is a singlet saddle, pair's complex or molecule with a partly filled d shell, where ωB97X-D3(BJ) finds that lower. Those states were tested for stability only in that functional, from which the others start. The d⁰ molecules of Cr, Ru and Os were tested too, unless a doubt says otherwise, but are taken as open shells only where all four functionals prefer that by 8 kJ/mol or more, since exact exchange favours it. Other singlet molecules are restricted and untested. r²SCAN has no exact exchange, and usually puts barriers too low. Spin–orbit coupling is left out, but for the levels of free O, OH and halogen atoms, which are from separate first-order PBE0 runs in our DFT code.", "thermal_terms": "Ideal gases at 1 bar, of rigid rotors with unscaled harmonic vibrations, each in one conformer. The entropy of modes under about 100 cm⁻¹ is damped by Grimme's formula. All the methods share these terms.", "rates": "Transition-state theory from the free reactants over each saddle, with Eckart's tunnelling. That is in series with their meeting, as hard spheres 5 Å across, and with the products' parting, by detailed balance with such a meeting (or for a single product, with its falling apart at kT/h). They're forward rates, in the limit of high pressure, with any complex in a steady state. An error of 10 kJ/mol changes one eightfold at 300 °C. The shared entropies' error can be tenfold too, and isn't in the spread."}, "known_errors": ["Against measurements on small molecules, ωB97M-V missed three of our five marks. Its reaction enthalpies are off by 7 kJ/mol on average (8%) in 27 cases with no transition metal, which passed, and by 20 (24%) in 14 with one, which missed. Its 16 rates of abstraction are off threefold on average, which passed. Its 12 other rates are off twentyfold, and their changes between like cases by 106%, which missed. The worst are its only two of transition metals: Ti(NMe2)4 with NH3 is ten million times too slow, for no known reason, and Fe(CO)4 with H2, which changes spin, 20,000 times too fast. Its 20 activation energies are off by 7 kJ/mol (42%), which missed. In that order CCSD(T), which lacks that Ti case, is off by 6%, 16%, elevenfold, eightfold and 21%. Four more cases have no calculated rate. Nearly all the rates are of silanes and germanes, and none is of Mo, W, Ru, Rh or Ir, nor of an exchange between centres, a silylation, an addition to an oxo or a transfer of O.", "In 47 random cases with a rate, most of them small, a separate search from other random starts gave one over ten times higher in 1 (2%), by 300,000 times, and over ten times lower in 2.", "DFT refines only the potential's lowest saddle for a stage, unless that fails. "], "molecules": {"Ti(CH3)2Cp2": {"spin": "singlet", "reacting_bonds": ["Ti–C 2.14 Å, order 1.11"], "dipole_D": 1.65, "symmetry_number": 2}, "SiH2Cl2": {"spin": "singlet", "reacting_bonds": ["Si–Cl 2.04 Å, order 1.18"], "charges_e": ["Si +0.35"], "dipole_D": 1.23, "symmetry_number": 2}, "Ti(CH3)Cp2Cl": {"spin": "singlet", "reacting_bonds": ["Ti–Cl 2.32 Å, order 1.06"], "dipole_D": 3.89, "symmetry_number": 1}, "SiH2ClCH3": {"spin": "singlet", "reacting_bonds": ["Si–C 1.86 Å, order 1.13"], "charges_e": ["Si +0.35"], "dipole_D": 1.95, "symmetry_number": 1}}, "reaction_enthalpy_at_298_K_kJ_mol": {"ωB97M-V": -96.1, "PW6B95-D3(BJ)": -102.5, "PBE0-D3(BJ)": -102.9, "r²SCAN-D4": -103.8, "range": "7.7 kJ/mol, 8% of their mean size", "signs": "agree"}, "of_which_zero_point_kJ_mol": 3.5, "reaction_entropy_at_298_K_J_mol_K": 8.3, "ωB97M-V_reaction_free_energy_at_1_bar_kJ_mol": {"100 °C": -99.1, "200 °C": -99.8, "300 °C": -100.4, "400 °C": -101.0}, "paths": [{"whole_spin": "singlet", "tries": 184, "path": "The lowest found. A lower one may exist.", "stages": [{"imaginary_mode_cm-1": "96i", "enthalpy_over_the_free_reactants_at_298_K_kJ_mol": {"ωB97M-V": 51.2, "PW6B95-D3(BJ)": 39.6, "PBE0-D3(BJ)": 41.7, "r²SCAN-D4": 50.1, "range": "11.6 kJ/mol, 25% of their mean size", "signs": "agree"}, "of_which_zero_point_kJ_mol": 8.1, "entropy_at_298_K_J_mol_K": -180.1, "parting": ["Ti–C 2.63 Å, order 0.37", "Si–Cl 2.58 Å, order 0.48"], "forming": ["Ti–Cl 3.70 Å, order 0.15", "Si–C 1.90 Å, order 0.99"], "charge_on_the_first_reactants_atoms_e": 0.55, "structure_Å": "Ti 0.00 0.00 0.00; C 0.22 0.99 2.42; H -0.60 1.06 1.68; H 0.76 1.94 2.45; H 0.94 0.17 2.29; C 2.11 0.39 -0.07; H 2.54 0.15 -1.05; H 2.64 -0.20 0.69; H 2.29 1.46 0.13; C 0.29 1.65 -1.66; H 1.28 1.89 -2.05; C -0.35 2.26 -0.56; H 0.08 3.05 0.06; C -1.63 1.67 -0.40; H -2.35 1.88 0.39; C -1.77 0.67 -1.38; H -2.64 0.02 -1.50; C -0.57 0.64 -2.15; H -0.37 -0.01 -3.00; C 0.81 -2.14 -0.54; H 1.69 -2.26 -1.18; C -0.53 -2.05 -0.97; H -0.88 -2.12 -2.00; C -1.35 -1.87 0.18; H -2.43 -1.73 0.21; C -0.51 -1.89 1.31; H -0.85 -1.74 2.34; C 0.82 -2.05 0.88; H 1.70 -2.07 1.51; Cl 0.96 0.95 5.33; Si -0.74 0.67 4.03; H -1.58 1.76 4.54; H -1.00 -0.74 4.38; Cl -2.75 0.27 2.46"}]}], "rates": {"°C": [100, 200, 300, 400], "log10_rate_constant_cm3_per_molecule_and_s": {"ωB97M-V": [-23.1, -21.5, -20.5, -19.7], "PW6B95-D3(BJ)": [-21.5, -20.2, -19.4, -18.8], "PBE0-D3(BJ)": [-21.8, -20.5, -19.6, -19.0], "r²SCAN-D4": [-22.9, -21.4, -20.4, -19.6], "range": [1.6, 1.3, 1.1, 0.9]}, "ωB97M-V_log10_chance_per_collision": [-13.5, -12.0, -11.0, -10.3], "ωB97M-V_limited_at_300_°C_by": "a saddle", "ωB97M-V_tunnelling_factor_at_the_highest_saddle": [1.0, 1.0, 1.0, 1.0]}, "doubts": ["Some of these results are doubtful; see the notes after them."], "notes_on_the_results": {"doubts": ["On the potential the singlet saddle's descent towards the reactants stops in a strained form, about 41 kJ/mol over them. The way between the two wasn't sought, so the barrier may be higher."]}, "run_times": ["search over shapes, conformers and spins, with the learned potential OrbMol-v2, 2 runs (26 to 29 atoms): 190 to 214 s each on 16 vCPUs (AMD EPYC).", "ωB97X-D3(BJ) relaxations and vibrations, and single points in four functionals, in PySCF (29 atoms): 4,002 s on 8 vCPUs (AMD EPYC).", "search over shapes, conformers and spins, with the learned potential OrbMol-v2, 2 runs (5 to 8 atoms): 13 to 14 s each on 4 vCPUs (AMD EPYC, Intel Xeon).", "ωB97X-D3(BJ) relaxations and vibrations, and single points in four functionals, in PySCF, 2 runs (5 to 8 atoms): 65 to 66 s each on 4 vCPUs (AMD EPYC).", "ωB97X-D3(BJ) relaxations and vibrations, and single points in four functionals, in PySCF (26 atoms): 2,692 s on 16 vCPUs (Intel Xeon).", "search for a reaction's path, with the learned potential OrbMol-v2, 2 runs (34 atoms): 2,057 to 2,393 s each on 16 vCPUs (AMD EPYC).", "ωB97X-D3(BJ) saddle search and vibrations, and single points in four functionals, in PySCF (34 atoms): 7,531 s on 16 vCPUs (AMD EPYC)."]}